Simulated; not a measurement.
{"material": "P-3m1 La₂O₃(0001) on C2/c Bi₂Se₃O₁₀(110)", "family": "junctions of semiconductors and insulators", "design": {"substrate": "Bi2Se3O10", "film": "La2O3", "fit": 1}, "method": "One abrupt interface between two stoichiometric slabs in vacuum, at 0 K, with the film strained to the substrate. Indices are on the axes of each space group's standard setting. Each crystal was relaxed beforehand in r²SCAN+rVV10 in VASP. The learned potential PET-MAD ranked its faces and endings, and with D3 chose the arrangement, and but for magnetic metals and some other magnets set the film's thinning and inner displacements and each slab's far face, which DFT holds as they are. r²SCAN+rVV10 in our DFT code (PAW, 480 eV, dipole correction) relaxed up to 6 Å on each side of the interface, and the same atoms of each slab alone, for up to three pairs of endings. The values are those of the pair with the highest work of separation less the cost of its two cuts, which is the potential's less what the bare slabs gain in DFT. Band edges are those of the unstrained bulk crystals in HSE06, plus any spin–orbit shift, lined up by the atoms' potentials in each slab's middle, and followed to the interface along any field there. The spin–orbit shifts of Bi₂Se₃O₁₀ are HSE06's own, on that build. They're how far the whole zone's edges move, against the mean potential, when the coupling is turned on. The spin–orbit shifts of La₂O₃ are from r²SCAN in VASP.", "check_against_measurements": {"summary": "The valence offsets were compared with published measurements on 103 pairs, whatever face was measured, and the conduction offsets on 40, many of them derived from measured gaps. They were 0.91 and 0.93 eV off (root mean square). Half of the valence offsets were within 0.38 eV, but 19 missed by over 1 eV, and the worst by 3.9 eV. Sorted afterwards, those with a face that is said to be made neutral by a partly filled plane, or with a warning of a field, did no better than predicting no change, and those with a gap of over 6 eV were about 1.2 eV off. The work and the dipole are unchecked. About a fifth of the library was added after this comparison: most of its magnets, ordered alloys and semimetals, every crystal of over 24 atoms, and those with Pr, Nd or a noble gas.", "properties": {"valence offset": {"bar": "missed, with a mean error in a change of 0.92 eV, against a bar of 0.35 and 1.76 for predicting no change", "least_change_taken_as_resolved": "0.95 eV"}, "conduction offset": {"bar": "missed, with a mean error in a change of 0.70 eV, against a bar of 0.35 and 1.42 for predicting no change", "least_change_taken_as_resolved": "0.95 eV"}}}, "known_limit": "Our DFT code often warns that a k-mesh, which is shifted off Γ, lacks the crystal's symmetry. For 107 bulk crystals with that warning, the HSE06 gaps were within 0.1 eV of VASP's. Its effect on the slabs is untested.", "warnings": ["Only those faces of Bi₂Se₃O₁₀ that have small cells were tried, so it may have one of lower energy.", "Nothing tests how far the two crystals would react in time, or whether this interface could be grown. Other faces, endings or oxygen contents can give very different values."], "caution": "Some of these results are doubtful; see the notes after them.", "substrate": {"formula": "Bi2Se3O10", "space_group": "C2/c", "lattice_lengths_A": [15.754, 7.417, 8.029], "face": "(110)", "cells_in_the_ending": 1, "outer_planes_before_relaxing": "O, O at 0.3 Å, Se at 0.6 Å, O at 1.0 Å (the cut goes through a plane of O₂, and leaves it partly filled, with O)", "on_the_relaxed_bare_face": "each element's outermost atom lies at a depth of 0.0 Å for O, 0.4 Å for Se and 1.9 Å for Bi", "hse06_gap_eV": 4.45, "r2scan_rvv10_gap_without_spin_orbit_coupling_eV": 3.95, "spin_orbit_coupling_included": true, "bare_ionisation_energy_eV": 7.98, "bare_electron_affinity_eV": 3.53}, "film": {"formula": "La2O3", "space_group": "P-3m1", "lattice_lengths_A": [3.924, 3.924, 6.077], "face": "(0001)", "cells_in_the_ending": 1, "outer_planes_before_relaxing": "O, La at 0.7 Å, O at 2.1 Å", "on_the_relaxed_bare_face": "each element's outermost atom lies at a depth of 0.0 Å for O and 0.6 Å for La", "note": "The lattice lengths are the unstrained crystal's, and the bare levels the strained film's.", "hse06_gap_eV": 5.27, "r2scan_rvv10_gap_without_spin_orbit_coupling_eV": 4.18, "spin_orbit_coupling_included": true, "bare_ionisation_energy_eV": 6.47, "bare_electron_affinity_eV": 1.2}, "fit": "10 cells of La₂O₃(0001) on 2 of Bi₂Se₃O₁₀(110), with [1-210] along [001], in 131.0 Å² and 330 atoms; the film is strained by +2.3% and −4.0% in the plane and +1.4% along its normal", "values": {"valence_offset_eV": 1.23, "conduction_offset_eV": 2.05, "work_of_separation_J_per_m2": 0.66, "shortest_distance_across_A": 1.99, "interface_dipole_eV": -0.28, "alignment": "staggered (type II), with the lower conduction edge in Bi₂Se₃O₁₀ and the higher valence edge in La₂O₃"}, "standard_errors": {}, "definitions": {"valence_offset_eV": "The film's valence edge less the substrate's.", "conduction_offset_eV": "The film's conduction edge less the substrate's.", "work_of_separation_J_per_m2": "The energy to part the interface into two relaxed slabs, with the film still strained.", "shortest_distance_across_A": "The shortest distance between an atom of the substrate and one of the film.", "interface_dipole_eV": "How far joining raises the film's levels against the substrate's, from where a common vacuum level puts them."}, "search": ["the learned potential PET-MAD, with D3's dispersion, relaxed 32 placings, and has a work of separation of 0.92 J/m² for this one", "Bi₂Se₃O₁₀ ends, before relaxing and in one cell of its face, in O, O at 0.3 Å, Se at 0.6 Å, O at 1.0 Å (the cut goes through a plane of O₂, and leaves it partly filled, with O)", "La₂O₃ ends, before relaxing and in one cell of its face, in O, La at 0.7 Å, O at 2.1 Å"], "other_endings": [], "bonding": "shortest distance across 1.99 Å (O–Se, the film's atom first); contacts within 1.17 times their covalent radii and 0.7 Å of both atoms' shortest: O–Se 0.8 per nm² at 1.99 Å, O–Bi 1.5 per nm² at 2.06–2.12 Å, La–O 6.9 per nm² at 2.48–3.18 Å", "structure": {"cell_A": [[8.029, 0.0, 0.0], [1.95, 16.317, 0.0], [0.0, 0.0, 51.2]], "symbols": "O O Se O Bi Se O O O O Se O O O Bi Bi O O O Se O O O O Se Bi O Se O O O O Se O Bi Se O O O O Se O O O Bi Bi O O O Se O O O O Se Bi O Se O O O O Se O Bi Se O O O O Se O O O Bi Bi O O O Se O O O O Se Bi O Se O O O O Se O Bi Se O O O O Se O O O Bi Bi O O O Se O O O O Se Bi O Se O O O O Se O Bi Se O O O O Se O O O Bi Bi O O O Se O O O O Se Bi O Se O O O O Se O Bi Se O O O O Se O O O Bi Bi O O O Se O O O O Se Bi O Se O O O La O La O O La O La O O La O La O O La O La O O La O La O O La O La O O La O La O O La O La O O La O La O O La O La O O La O La O O La O La O O La O La O O La O La O O La O La O O La O La O O La O La O O La O La O O La O La O O La O La O O La O La O O La O La O O La O La O O La O La O O La O La O O La O La O O La O La O O La O La O O La O La O O La O La O", "substrate_atoms": 180, "positions_from_the_learned_potential_A": [[6.15, 3.97, 6.59], [0.62, 4.83, 7.21], [7.08, 5.34, 7.01], [3.28, 4.72, 7.87], [5.01, 3.43, 8.47], [2.95, 6.4, 8.02], [4.54, 0.77, 8.36], [4.47, 6.99, 8.45], [3.86, 16.2, 8.36], [6.62, 5.19, 8.75], [3.08, 0.8, 9.09], [7.12, 2.33, 9.15], [2.67, 2.4, 9.09], [2.06, 6.28, 9.51], [1.12, 4.25, 9.66], [5.86, 6.79, 10.18], [4.74, 4.76, 10.47], [7.16, 0.13, 10.83], [3.02, 0.24, 10.65], [7.0, 1.76, 10.7], [7.97, 5.46, 11.25], [8.19, 2.53, 11.52], [2.41, 4.17, 11.57], [5.48, 2.01, 11.28], [4.01, 4.43, 12.01], [1.8, 7.69, 12.09], [3.91, 6.11, 12.53], [8.0, 4.95, 12.93], [6.21, 8.02, 12.94], [6.34, 5.17, 13.24], [3.64, 1.03, 13.25], [8.76, 6.35, 13.56], [1.98, 1.26, 13.57], [6.07, 0.1, 13.96], [5.1, 6.66, 14.38], [6.0, 1.76, 14.55], [4.35, 4.23, 14.9], [7.66, 1.88, 14.92], [1.61, 3.77, 15.13], [2.06, 0.76, 15.26], [2.98, 4.41, 15.81], [6.91, 5.97, 15.85], [2.9, 6.05, 16.0], [5.24, 1.45, 16.06], [1.08, 7.64, 16.31], [0.87, 1.93, 16.79], [4.74, 8.13, 17.04], [7.08, 3.53, 17.1], [3.07, 3.6, 17.25], [7.0, 5.17, 17.29], [2.93, 0.66, 17.84], [8.37, 5.8, 17.97], [2.32, 7.69, 18.18], [5.63, 5.34, 18.2], [3.98, 7.81, 18.55], [4.88, 2.91, 18.72], [6.95, 1.32, 19.14], [3.01, 0.16, 19.53], [1.22, 3.23, 19.54], [1.35, 0.38, 19.85], [3.64, 4.4, 19.86], [3.77, 1.56, 20.16], [1.98, 4.63, 20.17], [6.07, 3.47, 20.57], [8.14, 1.84, 20.96], [5.96, 5.14, 21.15], [4.63, 7.7, 21.8], [7.58, 5.32, 21.67], [1.98, 6.99, 21.94], [2.0, 4.04, 21.83], [3.21, 7.85, 22.63], [1.88, 0.88, 22.63], [5.95, 1.3, 22.88], [5.03, 4.82, 22.56], [4.0, 2.76, 22.71], [0.96, 5.21, 23.42], [7.62, 3.49, 23.77], [7.17, 6.72, 24.21], [3.32, 7.44, 24.22], [2.0, 0.31, 24.18], [2.49, 3.55, 24.16], [3.45, 0.82, 24.73], [5.13, 3.27, 24.62], [0.68, 0.71, 25.07], [6.75, 3.01, 25.12], [5.09, 5.92, 25.3], [6.72, 4.4, 26.13], [2.92, 3.39, 25.89], [1.36, 3.26, 26.55], [3.12, 5.11, 26.1], [3.11, 12.13, 6.59], [5.61, 12.99, 7.21], [4.04, 13.5, 7.01], [8.27, 12.88, 7.87], [1.98, 11.59, 8.47], [7.94, 14.56, 8.02], [1.5, 8.93, 8.36], [9.45, 15.15, 8.45], [6.9, 8.04, 8.36], [3.58, 13.35, 8.75], [8.06, 8.96, 9.09], [4.08, 10.49, 9.15], [7.66, 10.56, 9.09], [7.05, 14.44, 9.51], [6.11, 12.41, 9.66], [2.82, 14.95, 10.18], [1.7, 12.92, 10.47], [4.12, 8.29, 10.83], [8.01, 8.4, 10.65], [3.96, 9.92, 10.7], [4.93, 13.62, 11.25], [5.15, 10.69, 11.52], [7.4, 12.33, 11.57], [2.44, 10.17, 11.28], [9.0, 12.59, 12.01], [6.79, 15.85, 12.09], [8.9, 14.27, 12.53], [4.96, 13.11, 12.93], [3.17, 16.17, 12.94], [3.3, 13.33, 13.24], [8.63, 9.19, 13.25], [5.72, 14.51, 13.56], [6.97, 9.42, 13.57], [3.03, 8.26, 13.96], [2.06, 14.82, 14.38], [2.96, 9.92, 14.55], [9.34, 12.39, 14.9], [4.62, 10.04, 14.92], [6.6, 11.93, 15.13], [7.05, 8.92, 15.26], [7.97, 12.57, 15.81], [3.87, 14.13, 15.85], [7.89, 14.21, 16.0], [2.2, 9.61, 16.06], [6.07, 15.8, 16.31], [5.86, 10.09, 16.79], [9.73, 16.28, 17.04], [4.04, 11.68, 17.1], [8.06, 11.76, 17.25], [3.96, 13.33, 17.29], [7.92, 8.82, 17.84], [5.33, 13.96, 17.97], [7.31, 15.85, 18.18], [2.59, 13.5, 18.2], [8.97, 15.97, 18.55], [1.84, 11.07, 18.72], [3.91, 9.48, 19.14], [8.0, 8.32, 19.53], [6.21, 11.39, 19.54], [6.34, 8.54, 19.85], [8.63, 12.56, 19.86], [8.76, 9.72, 20.16], [6.97, 12.79, 20.17], [3.03, 11.63, 20.57], [5.07, 10.04, 20.91], [2.94, 13.33, 21.1], [9.32, 15.79, 21.69], [4.57, 13.54, 21.56], [6.64, 15.36, 22.01], [6.99, 12.28, 21.86], [8.02, 15.98, 22.69], [7.95, 9.17, 23.58], [2.93, 9.48, 22.45], [2.13, 13.03, 22.56], [9.16, 10.99, 22.67], [5.84, 13.49, 23.4], [4.5, 11.73, 23.76], [3.95, 14.94, 24.21], [8.16, 15.22, 24.15], [7.5, 8.22, 24.85], [7.8, 12.13, 24.26], [8.67, 8.02, 26.0], [2.15, 11.01, 24.69], [6.11, 8.74, 25.54], [3.81, 11.07, 25.19], [1.96, 13.82, 25.23], [3.57, 12.48, 26.21], [7.67, 11.35, 25.81], [6.13, 11.82, 26.23], [8.6, 12.5, 26.72], [7.8, 14.68, 44.61], [5.84, 0.61, 43.97], [5.79, 15.69, 42.4], [7.82, 14.51, 40.88], [5.85, 0.44, 40.2], [7.81, 14.49, 38.43], [5.85, 0.42, 37.76], [5.8, 15.6, 36.24], [7.82, 14.47, 34.72], [5.86, 0.4, 34.05], [7.84, 14.46, 32.24], [5.78, 0.43, 31.6], [5.79, 15.72, 30.3], [8.05, 14.3, 28.55], [6.01, 0.24, 28.11], [5.83, 4.89, 44.61], [5.82, 7.13, 43.97], [3.82, 5.9, 42.4], [5.84, 4.72, 40.88], [5.83, 6.97, 40.2], [5.84, 4.7, 38.43], [5.83, 6.95, 37.76], [3.83, 5.81, 36.24], [5.84, 4.68, 34.72], [5.83, 6.93, 34.05], [5.86, 4.65, 32.37], [5.76, 6.87, 31.56], [3.99, 5.72, 30.09], [5.85, 4.38, 28.66], [5.51, 6.54, 27.33], [7.84, 1.63, 44.61], [7.83, 3.87, 43.97], [5.84, 2.63, 42.4], [7.86, 1.46, 40.88], [7.85, 3.71, 40.2], [7.86, 1.44, 38.43], [7.85, 3.69, 37.76], [5.85, 2.55, 36.24], [7.86, 1.41, 34.72], [7.85, 3.66, 34.05], [7.85, 1.38, 32.24], [7.72, 3.57, 31.5], [5.5, 2.55, 30.35], [8.13, 1.04, 27.64], [7.84, 3.11, 28.84], [3.78, 14.68, 44.61], [1.82, 0.61, 43.97], [9.81, 15.69, 42.4], [3.8, 14.51, 40.88], [1.84, 0.44, 40.2], [3.8, 14.49, 38.43], [1.84, 0.42, 37.76], [9.82, 15.6, 36.24], [3.8, 14.47, 34.72], [1.84, 0.4, 34.05], [3.91, 14.42, 32.29], [1.88, 0.39, 31.56], [2.11, 15.14, 29.89], [3.9, 14.33, 28.51], [2.17, 0.15, 27.84], [7.82, 8.15, 44.61], [7.81, 10.4, 43.97], [5.82, 9.16, 42.4], [7.84, 7.99, 40.88], [7.82, 10.23, 40.2], [7.84, 7.96, 38.43], [7.82, 10.21, 37.76], [5.83, 9.08, 36.24], [7.84, 7.94, 34.72], [7.83, 10.19, 34.05], [7.84, 7.99, 32.18], [7.96, 10.21, 31.52], [5.4, 8.69, 29.81], [7.52, 7.65, 28.33], [7.67, 9.94, 28.45], [1.81, 4.89, 44.61], [1.8, 7.13, 43.97], [7.84, 5.9, 42.4], [1.83, 4.72, 40.88], [1.81, 6.97, 40.2], [1.83, 4.7, 38.43], [1.81, 6.95, 37.76], [7.85, 5.81, 36.24], [1.83, 4.68, 34.72], [1.82, 6.93, 34.05], [1.67, 4.73, 32.1], [1.79, 6.96, 31.48], [7.24, 5.82, 29.95], [1.8, 4.34, 28.74], [1.56, 6.71, 28.72], [3.83, 1.63, 44.61], [3.82, 3.87, 43.97], [1.82, 2.63, 42.4], [3.85, 1.46, 40.88], [3.83, 3.71, 40.2], [3.84, 1.44, 38.43], [3.83, 3.69, 37.76], [1.84, 2.55, 36.24], [3.85, 1.41, 34.72], [3.84, 3.66, 34.05], [3.84, 1.37, 32.43], [3.8, 3.64, 31.63], [2.27, 2.4, 30.2], [3.99, 1.23, 28.68], [3.84, 3.44, 28.0], [1.79, 11.42, 44.61], [1.78, 13.66, 43.97], [7.81, 12.42, 42.4], [1.81, 11.25, 40.88], [1.79, 13.5, 40.2], [1.8, 11.23, 38.43], [1.79, 13.48, 37.76], [7.82, 12.34, 36.24], [1.81, 11.2, 34.72], [1.8, 13.45, 34.05], [1.83, 11.15, 32.38], [1.88, 13.4, 31.59], [8.49, 12.36, 30.0], [1.8, 10.91, 28.56], [1.97, 14.76, 27.06], [3.81, 8.15, 44.61], [3.8, 10.4, 43.97], [1.8, 9.16, 42.4], [3.82, 7.99, 40.88], [3.81, 10.23, 40.2], [3.82, 7.96, 38.43], [3.81, 10.21, 37.76], [1.81, 9.08, 36.24], [3.82, 7.94, 34.72], [3.81, 10.19, 34.05], [3.75, 7.9, 32.33], [3.79, 10.12, 31.59], [2.01, 9.19, 30.21], [3.67, 7.67, 28.48], [3.67, 9.84, 27.68], [5.8, 11.42, 44.61], [5.79, 13.66, 43.97], [3.8, 12.42, 42.4], [5.82, 11.25, 40.88], [5.81, 13.5, 40.2], [5.82, 11.23, 38.43], [5.81, 13.48, 37.76], [3.81, 12.34, 36.24], [5.82, 11.2, 34.72], [5.81, 13.45, 34.05], [5.9, 11.2, 32.07], [5.88, 13.51, 31.49], [3.54, 12.03, 29.85], [5.54, 10.95, 28.51], [5.95, 13.26, 28.86]], "relaxed_positions_A": [[6.15, 3.97, 6.59], [0.62, 4.83, 7.21], [7.08, 5.34, 7.01], [3.28, 4.72, 7.87], [5.01, 3.43, 8.47], [2.95, 6.4, 8.02], [4.54, 0.77, 8.36], [4.47, 6.99, 8.45], [3.86, 16.2, 8.36], [6.62, 5.19, 8.75], [3.08, 0.8, 9.09], [7.12, 2.33, 9.15], [2.67, 2.4, 9.09], [2.06, 6.28, 9.51], [1.12, 4.25, 9.66], [5.86, 6.79, 10.18], [4.74, 4.76, 10.47], [7.16, 0.13, 10.83], [3.02, 0.24, 10.65], [7.0, 1.76, 10.7], [7.97, 5.46, 11.25], [8.19, 2.53, 11.52], [2.41, 4.17, 11.57], [5.48, 2.01, 11.28], [4.01, 4.43, 12.01], [1.8, 7.69, 12.09], [3.91, 6.11, 12.53], [8.0, 4.95, 12.93], [6.21, 8.02, 12.94], [6.34, 5.17, 13.24], [3.64, 1.03, 13.25], [8.76, 6.35, 13.56], [1.98, 1.26, 13.57], [6.07, 0.1, 13.96], [5.1, 6.66, 14.38], [6.0, 1.76, 14.55], [4.35, 4.23, 14.9], [7.66, 1.88, 14.92], [1.61, 3.77, 15.13], [2.06, 0.76, 15.26], [2.98, 4.41, 15.81], [6.91, 5.97, 15.85], [2.9, 6.05, 16.0], [5.24, 1.45, 16.06], [1.08, 7.64, 16.31], [0.87, 1.93, 16.79], [4.74, 8.13, 17.04], [7.08, 3.53, 17.1], [3.07, 3.6, 17.25], [7.0, 5.17, 17.29], [2.93, 0.66, 17.84], [8.37, 5.8, 17.97], [2.32, 7.69, 18.18], [5.63, 5.34, 18.2], [3.98, 7.81, 18.55], [4.88, 2.91, 18.72], [6.95, 1.32, 19.14], [3.01, 0.16, 19.53], [1.22, 3.23, 19.54], [1.35, 0.38, 19.85], [3.64, 4.4, 19.86], [3.77, 1.56, 20.16], [1.98, 4.63, 20.17], [6.07, 3.47, 20.57], [8.14, 1.84, 21.01], [6.0, 5.12, 21.21], [4.7, 7.74, 21.81], [7.62, 5.27, 21.66], [2.09, 6.94, 21.77], [2.0, 4.0, 21.8], [3.21, 7.84, 22.55], [1.77, 0.87, 22.61], [6.03, 1.27, 22.77], [5.09, 4.79, 22.61], [4.01, 2.74, 22.84], [1.08, 5.16, 23.47], [7.65, 3.53, 23.82], [7.21, 6.67, 24.12], [3.2, 7.43, 24.13], [1.96, 0.32, 24.16], [2.55, 3.6, 24.18], [3.46, 0.85, 24.59], [5.2, 3.08, 24.71], [0.71, 0.75, 25.11], [6.82, 3.08, 25.22], [5.12, 6.09, 25.36], [6.65, 4.53, 26.14], [3.01, 3.44, 26.07], [1.4, 3.36, 26.6], [3.2, 5.17, 26.1], [3.11, 12.13, 6.59], [5.61, 12.99, 7.21], [4.04, 13.5, 7.01], [8.27, 12.88, 7.87], [1.98, 11.59, 8.47], [7.94, 14.56, 8.02], [1.5, 8.93, 8.36], [9.45, 15.15, 8.45], [6.9, 8.04, 8.36], [3.58, 13.35, 8.75], [8.06, 8.96, 9.09], [4.08, 10.49, 9.15], [7.66, 10.56, 9.09], [7.05, 14.44, 9.51], [6.11, 12.41, 9.66], [2.82, 14.95, 10.18], [1.7, 12.92, 10.47], [4.12, 8.29, 10.83], [8.01, 8.4, 10.65], [3.96, 9.92, 10.7], [4.93, 13.62, 11.25], [5.15, 10.69, 11.52], [7.4, 12.33, 11.57], [2.44, 10.17, 11.28], [9.0, 12.59, 12.01], [6.79, 15.85, 12.09], [8.9, 14.27, 12.53], [4.96, 13.11, 12.93], [3.17, 16.17, 12.94], [3.3, 13.33, 13.24], [8.63, 9.19, 13.25], [5.72, 14.51, 13.56], [6.97, 9.42, 13.57], [3.03, 8.26, 13.96], [2.06, 14.82, 14.38], [2.96, 9.92, 14.55], [9.34, 12.39, 14.9], [4.62, 10.04, 14.92], [6.6, 11.93, 15.13], [7.05, 8.92, 15.26], [7.97, 12.57, 15.81], [3.87, 14.13, 15.85], [7.89, 14.21, 16.0], [2.2, 9.61, 16.06], [6.07, 15.8, 16.31], [5.86, 10.09, 16.79], [9.73, 16.28, 17.04], [4.04, 11.68, 17.1], [8.06, 11.76, 17.25], [3.96, 13.33, 17.29], [7.92, 8.82, 17.84], [5.33, 13.96, 17.97], [7.31, 15.85, 18.18], [2.59, 13.5, 18.2], [8.97, 15.97, 18.55], [1.84, 11.07, 18.72], [3.91, 9.48, 19.14], [8.0, 8.32, 19.53], [6.21, 11.39, 19.54], [6.34, 8.54, 19.85], [8.63, 12.56, 19.86], [8.76, 9.72, 20.16], [6.97, 12.79, 20.17], [3.03, 11.63, 20.57], [5.03, 10.04, 20.97], [2.96, 13.34, 21.12], [9.3, 15.76, 21.54], [4.59, 13.52, 21.55], [6.64, 15.32, 21.95], [6.98, 12.26, 21.84], [8.04, 15.95, 22.59], [8.08, 9.07, 23.43], [2.92, 9.47, 22.32], [2.15, 13.07, 22.57], [9.15, 11.01, 22.74], [5.85, 13.45, 23.42], [4.54, 11.67, 23.73], [3.93, 14.96, 24.21], [8.22, 15.19, 24.05], [7.5, 8.2, 24.71], [7.78, 12.07, 24.27], [8.56, 8.06, 25.95], [2.19, 10.97, 24.68], [6.04, 8.76, 25.2], [3.85, 11.06, 25.19], [1.95, 13.8, 25.29], [3.6, 12.49, 26.15], [7.68, 11.27, 25.85], [6.13, 11.74, 26.22], [8.59, 12.49, 26.71], [7.79, 14.73, 44.68], [5.83, 0.66, 44.04], [5.79, 15.74, 42.48], [7.81, 14.57, 40.96], [5.84, 0.5, 40.27], [7.81, 14.54, 38.51], [5.84, 0.48, 37.84], [5.8, 15.66, 36.32], [7.81, 14.52, 34.79], [5.85, 0.45, 34.12], [7.82, 14.51, 32.29], [5.8, 0.46, 31.68], [5.79, 15.73, 30.3], [8.03, 14.38, 28.6], [5.97, 0.29, 28.05], [5.82, 4.94, 44.68], [5.81, 7.19, 44.04], [3.81, 5.95, 42.48], [5.83, 4.78, 40.96], [5.82, 7.02, 40.27], [5.83, 4.75, 38.51], [5.82, 7.0, 37.84], [3.82, 5.87, 36.32], [5.84, 4.73, 34.79], [5.83, 6.98, 34.12], [5.87, 4.7, 32.4], [5.79, 6.92, 31.64], [4.06, 5.75, 30.09], [5.83, 4.48, 28.74], [5.55, 6.69, 27.35], [7.84, 1.68, 44.68], [7.83, 3.92, 44.04], [5.83, 2.69, 42.48], [7.85, 1.51, 40.96], [7.84, 3.76, 40.27], [7.85, 1.49, 38.51], [7.84, 3.74, 37.84], [5.84, 2.6, 36.32], [7.85, 1.47, 34.79], [7.84, 3.72, 34.12], [7.84, 1.43, 32.29], [7.74, 3.62, 31.6], [5.46, 2.61, 30.33], [8.11, 1.1, 27.68], [7.77, 3.17, 28.77], [3.78, 14.73, 44.68], [1.82, 0.66, 44.04], [9.8, 15.74, 42.48], [3.79, 14.57, 40.96], [1.83, 0.5, 40.27], [3.79, 14.54, 38.51], [1.83, 0.48, 37.84], [9.81, 15.66, 36.32], [3.79, 14.52, 34.79], [1.83, 0.45, 34.12], [3.88, 14.47, 32.3], [1.87, 0.45, 31.64], [1.97, 15.25, 29.96], [3.9, 14.42, 28.66], [2.16, 0.24, 27.91], [7.81, 8.21, 44.68], [7.8, 10.45, 44.04], [5.81, 9.21, 42.48], [7.83, 8.04, 40.96], [7.82, 10.29, 40.27], [7.83, 8.02, 38.51], [7.82, 10.27, 37.84], [5.82, 9.13, 36.32], [7.83, 7.99, 34.79], [7.82, 10.24, 34.12], [7.84, 8.02, 32.26], [7.92, 10.25, 31.63], [5.61, 8.79, 29.86], [7.61, 7.78, 28.39], [7.7, 10.06, 28.14], [1.8, 4.94, 44.68], [1.79, 7.19, 44.04], [7.83, 5.95, 42.48], [1.82, 4.78, 40.96], [1.81, 7.02, 40.27], [1.82, 4.75, 38.51], [1.81, 7.0, 37.84], [7.84, 5.87, 36.32], [1.82, 4.73, 34.79], [1.81, 6.98, 34.12], [1.68, 4.78, 32.14], [1.77, 7.01, 31.58], [7.35, 5.84, 29.99], [1.69, 4.43, 28.82], [1.63, 6.78, 28.66], [3.82, 1.68, 44.68], [3.81, 3.92, 44.04], [1.82, 2.69, 42.48], [3.84, 1.51, 40.96], [3.82, 3.76, 40.27], [3.84, 1.49, 38.51], [3.83, 3.74, 37.84], [1.83, 2.6, 36.32], [3.84, 1.47, 34.79], [3.83, 3.72, 34.12], [3.84, 1.42, 32.45], [3.8, 3.68, 31.71], [2.2, 2.49, 30.24], [3.99, 1.29, 28.77], [3.75, 3.51, 27.92], [1.78, 11.47, 44.68], [1.77, 13.71, 44.04], [7.8, 12.48, 42.48], [1.8, 11.3, 40.96], [1.78, 13.55, 40.27], [1.8, 11.28, 38.51], [1.78, 13.53, 37.84], [7.82, 12.39, 36.32], [1.8, 11.26, 34.79], [1.79, 13.51, 34.12], [1.82, 11.21, 32.43], [1.84, 13.46, 31.66], [8.36, 12.35, 30.08], [1.81, 11.03, 28.62], [2.0, 14.71, 27.13], [3.8, 8.21, 44.68], [3.79, 10.45, 44.04], [1.79, 9.21, 42.48], [3.82, 8.04, 40.96], [3.8, 10.29, 40.27], [3.81, 8.02, 38.51], [3.8, 10.27, 37.84], [1.81, 9.13, 36.32], [3.82, 7.99, 34.79], [3.81, 10.24, 34.12], [3.76, 7.96, 32.32], [3.77, 10.19, 31.67], [1.91, 9.24, 30.2], [3.71, 7.77, 28.6], [3.71, 9.94, 27.79], [5.79, 11.47, 44.68], [5.79, 13.71, 44.04], [3.79, 12.48, 42.48], [5.81, 11.3, 40.96], [5.8, 13.55, 40.27], [5.81, 11.28, 38.51], [5.8, 13.53, 37.84], [3.8, 12.39, 36.32], [5.81, 11.26, 34.79], [5.8, 13.51, 34.12], [5.85, 11.24, 32.11], [5.86, 13.54, 31.58], [3.54, 12.16, 29.94], [5.61, 11.04, 28.6], [5.94, 13.35, 28.76]], "largest_force_eV_per_A": 0.043}, "notes_on_the_results": {"warnings": ["Bi₂Se₃O₁₀'s bare levels, and so the dipole, are those of its partly filled plane, and may be far from a real surface's. So may the line-up, where the crystals hardly bond.", "The joined cell has rearranged, moving an atom of O in Bi₂Se₃O₁₀ by 1.8 Å and an atom of O in La₂O₃ by 1.5 Å, and another search could end elsewhere.", "The comparison with measurements had no search of the whole zone, and took every spin–orbit shift from r²SCAN, so it doesn't test how the edges of Bi₂Se₃O₁₀ are found here."]}, "run_times": ["structure search with the learned potential PET-MAD and D3 (330 atoms): 1,317 s on 16 vCPUs (AMD EPYC).", "r²SCAN+rVV10 potentials and edges of a bulk crystal in our DFT code, 2 runs (5 to 30 atoms): 6 to 12 s each on 16 vCPUs (AMD EPYC).", "HSE06 band edges of a bulk crystal in our DFT code (30 atoms): 10 s on 60 vCPUs (AMD EPYC).", "HSE06 band edges of a bulk crystal in our DFT code (5 atoms): 7 s on 16 vCPUs (AMD EPYC).", "r²SCAN+rVV10 relaxation of a slab in our DFT code, 4 runs (150 to 330 atoms): 61 to 3,874 s each on 16 vCPUs (AMD EPYC, Intel Xeon).", "r²SCAN+rVV10 single point of a slab in our DFT code (330 atoms): 510 s on 60 vCPUs (AMD EPYC).", "r²SCAN+rVV10 single point of a slab in our DFT code, 2 runs (150 to 180 atoms): 77 to 188 s each on 16 vCPUs (AMD EPYC).", "HSE06 band edges of Bi₂Se₃O₁₀, at listed points and over the zone, in our DFT code (30 atoms): 31 s on 16 vCPUs (Intel Xeon).", "HSE06 band edges of Bi₂Se₃O₁₀ over the zone, without and with spin–orbit coupling, each started from r²SCAN, in our DFT code (30 atoms): 659 s on 16 vCPUs (Intel Xeon).", "HSE06 band edges of La₂O₃, at listed points and over the zone, in our DFT code (5 atoms): 16 s on 16 vCPUs (Intel Xeon)."]}